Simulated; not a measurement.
{"formula": "Ca2YSbO6", "space_group": "Pc", "property": "Bader charges", "method": {"name": "r²SCAN, with Bader's analysis of the density", "program": "our DFT code", "known_error": "In our tests on over 100 crystals, our DFT code's and VASP's mean charges of an element differed by 0.01 e in the median, and by about 0.3 e at most, in perchlorates, where our DFT code's match a calculation with all the electrons."}, "notes": ["A Bader charge is not an oxidation state: in a salt it's usually smaller, and in an alloy it also counts how the atoms share the space.", "Our own script averages the atoms' charges, and gives any maximum of the density on a bond between two like atoms of a non-metal or metalloid to those atoms.", "The values leave out spin–orbit coupling.", "The remaining notes are on the crystal's structure and ground state.", "The gap in r²SCAN is typically 20 to 30% too narrow, by our tests."], "values": {"mean_charges_e": {"Ca": 1.59, "Y": 2.24, "Sb": 3.04, "O": -1.41}, "mean_basin_volumes_Å3": {"Ca": 11.6, "Y": 12.8, "Sb": 8.8, "O": 14.3}}, "structure": {"cell": {"a": 5.541, "b": 5.836, "c": 9.735, "beta": 124.14}, "sites": [["Ca", "2a", 0, 0.198, 0], ["Ca", "2a", 0.2304, 0.245, 0.7466], ["Y", "2a", 0.4531, 0.3133, 0.4886], ["Sb", "2a", 0.7325, 0.2456, 0.2478], ["O", "2a", 0.0873, 0.0751, 0.3083], ["O", "2a", 0.393, 0.4288, 0.1975], ["O", "2a", 0.5012, 0.046, 0.6716], ["O", "2a", 0.6217, 0.318, 0.0194], ["O", "2a", 0.8208, 0.1857, 0.4749], ["O", "2a", 0.9948, 0.4793, 0.8285]], "relaxed_in": "r²SCAN", "starting_structure": "a guess, made by putting other elements into another crystal's structure, and relaxing or resizing it with learned potentials"}, "ground_state": {"method": "r²SCAN", "program": "our DFT code", "energy_above_hull_meV_per_atom": 13, "magnetic_order": "none"}, "notes_on_the_results": {"notes": ["The remaining notes are on the crystal's structure and ground state.", "The crystal lies 13 meV per atom above another structure of this formula, one from our own calculations in space group P2_1/c."]}, "run_times": {"this_property": ["Our DFT code, r²SCAN single point with Bader charges (20 atoms, 150 k-points): 18 s on 16 vCPUs (AMD EPYC)."]}}